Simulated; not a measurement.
{"material": "P6₃/mmc InSe(0001) on P-42₁m BaS₃(101)", "family": "junctions of semiconductors and insulators", "design": {"substrate": "BaS3", "film": "InSe", "fit": 1}, "method": "One abrupt interface between two stoichiometric slabs in vacuum, at 0 K, with the film strained to the substrate. Indices are on the axes of each space group's standard setting. Each crystal was relaxed beforehand in r²SCAN+rVV10 in VASP. The learned potential PET-MAD ranked its faces and endings, and with D3 chose the arrangement, and but for magnetic metals and some other magnets set the film's thinning and inner displacements and each slab's far face, which DFT holds as they are. r²SCAN+rVV10 in our DFT code (PAW, 480 eV, dipole correction) relaxed up to 6 Å on each side of the interface, and the same atoms of each slab alone, for up to three pairs of endings. The values are those of the pair with the highest work of separation less the cost of its two cuts, which is the potential's less what the bare slabs gain in DFT. Band edges are those of the unstrained bulk crystals in HSE06, plus any spin–orbit shift from r²SCAN in VASP, lined up by the atoms' potentials in each slab's middle, and followed to the interface along any field there.", "check_against_measurements": {"summary": "The valence offsets were compared with published measurements on 103 pairs, whatever face was measured, and the conduction offsets on 40, many of them derived from measured gaps. They were 0.91 and 0.93 eV off (root mean square). Half of the valence offsets were within 0.38 eV, but 19 missed by over 1 eV, and the worst by 3.9 eV. Sorted afterwards, those with a face that is said to be made neutral by a partly filled plane, or with a warning of a field, did no better than predicting no change, and those with a gap of over 6 eV were about 1.2 eV off. The work and the dipole are unchecked. About a fifth of the library was added after this comparison: most of its magnets, ordered alloys and semimetals, every crystal of over 24 atoms, and those with Pr, Nd or a noble gas.", "properties": {"valence offset": {"bar": "missed, with a mean error in a change of 0.92 eV, against a bar of 0.35 and 1.76 for predicting no change", "least_change_taken_as_resolved": "0.95 eV"}, "conduction offset": {"bar": "missed, with a mean error in a change of 0.70 eV, against a bar of 0.35 and 1.42 for predicting no change", "least_change_taken_as_resolved": "0.95 eV"}}}, "warnings": ["Nothing tests how far the two crystals would react in time, or whether this interface could be grown. Other faces, endings or oxygen contents can give very different values."], "substrate": {"formula": "BaS3", "space_group": "P-42_1m", "lattice_lengths_A": [6.869, 6.869, 4.164], "face": "(101)", "cells_in_the_ending": 1, "outer_planes_before_relaxing": "S, Ba at 0.6 Å, S₂ at 1.3 Å, S₂ at 1.6 Å", "on_the_relaxed_bare_face": "each element's outermost atom lies at a depth of 0.0 Å for S and 0.8 Å for Ba", "hse06_gap_eV": 2.45, "r2scan_rvv10_gap_without_spin_orbit_coupling_eV": 1.77, "spin_orbit_coupling_included": true, "bare_ionisation_energy_eV": 5.06, "bare_electron_affinity_eV": 2.61}, "film": {"formula": "InSe", "space_group": "P6_3/mmc", "lattice_lengths_A": [4.026, 4.026, 16.911], "face": "(0001)", "cells_in_the_ending": 1, "outer_planes_before_relaxing": "Se, In at 1.3 Å", "on_the_relaxed_bare_face": "each element's outermost atom lies at a depth of 0.0 Å for Se and 1.3 Å for In", "note": "The lattice lengths are the unstrained crystal's, and the bare levels the strained film's.", "hse06_gap_eV": 1.12, "r2scan_rvv10_gap_without_spin_orbit_coupling_eV": 0.81, "spin_orbit_coupling_included": true, "bare_ionisation_energy_eV": 5.67, "bare_electron_affinity_eV": 4.55}, "fit": "4 cells of InSe(0001) on 1 of BaS₃(101), with [1-100] along [010], in 55.2 Å² and 96 atoms; the film is strained by −0.2% and −1.5% in the plane and +0.6% along its normal", "values": {"valence_offset_eV": -0.5, "conduction_offset_eV": -1.83, "work_of_separation_J_per_m2": 0.28, "shortest_distance_across_A": 3.24, "interface_dipole_eV": 0.11, "alignment": "staggered (type II), with the lower conduction edge in InSe and the higher valence edge in BaS₃"}, "standard_errors": {}, "definitions": {"valence_offset_eV": "The film's valence edge less the substrate's.", "conduction_offset_eV": "The film's conduction edge less the substrate's.", "work_of_separation_J_per_m2": "The energy to part the interface into two relaxed slabs, with the film still strained.", "shortest_distance_across_A": "The shortest distance between an atom of the substrate and one of the film.", "interface_dipole_eV": "How far joining raises the film's levels against the substrate's, from where a common vacuum level puts them."}, "search": ["the learned potential PET-MAD, with D3's dispersion, relaxed 32 placings, and has a work of separation of 0.32 J/m² for this one", "BaS₃ ends, before relaxing and in one cell of its face, in S, Ba at 0.6 Å, S₂ at 1.3 Å, S₂ at 1.6 Å", "InSe ends, before relaxing and in one cell of its face, in Se, In at 1.3 Å"], "other_endings": [], "bonding": "shortest distance across 3.24 Å (Se–S, the film's atom first); contacts within 1.17 times their covalent radii and 0.7 Å of both atoms' shortest: Se–Ba 3.6 per nm² at 3.56–3.78 Å", "structure": {"cell_A": [[6.869, 0.0, 0.0], [0.0, 8.032, 0.0], [0.0, 0.0, 60.48]], "symbols": "S Ba S S S S Ba S S Ba S S S S Ba S S Ba S S S S Ba S S Ba S S S S Ba S S Ba S S S S Ba S S Ba S S S S Ba S Se In In Se Se In In Se Se In In Se Se In In Se Se In In Se Se In In Se Se In In Se Se In In Se Se In In Se Se In In Se Se In In Se Se In In Se", "substrate_atoms": 48, "positions_from_the_learned_potential_A": [[4.63, 2.55, 7.5], [3.44, 7.82, 8.33], [2.29, 4.75, 8.77], [0.06, 7.42, 8.8], [3.5, 3.09, 9.15], [5.66, 5.82, 9.08], [6.81, 2.9, 9.83], [1.19, 7.95, 10.46], [4.67, 0.55, 11.15], [3.42, 5.65, 11.68], [2.19, 2.69, 12.39], [6.86, 5.26, 12.41], [3.41, 1.05, 12.73], [5.64, 3.61, 12.74], [0.0, 0.6, 13.46], [1.23, 5.72, 14.01], [4.67, 6.45, 14.68], [3.43, 3.54, 15.24], [2.2, 0.53, 15.96], [0.0, 3.09, 15.98], [3.43, 6.92, 16.28], [5.64, 1.46, 16.3], [0.0, 6.48, 17.02], [1.23, 3.56, 17.57], [4.67, 4.29, 18.24], [3.43, 1.38, 18.8], [2.2, 6.4, 19.52], [0.0, 0.93, 19.54], [3.43, 4.76, 19.84], [5.64, 7.33, 19.86], [0.0, 4.32, 20.58], [1.23, 1.4, 21.14], [4.67, 2.14, 21.8], [3.43, 7.25, 22.36], [2.2, 4.24, 23.08], [6.86, 6.81, 23.08], [3.42, 2.59, 23.4], [5.61, 5.17, 23.38], [6.85, 2.18, 24.17], [1.22, 7.28, 24.68], [4.64, 7.94, 25.4], [3.43, 4.97, 25.96], [2.21, 2.06, 26.69], [6.87, 4.7, 26.52], [3.47, 0.47, 27.03], [5.68, 3.07, 27.04], [0.0, 0.1, 27.64], [1.19, 5.31, 28.1], [5.39, 1.12, 52.98], [6.52, 3.13, 51.69], [6.53, 3.14, 48.9], [5.4, 1.13, 47.61], [6.53, 3.14, 44.47], [5.39, 1.13, 43.18], [5.39, 1.13, 40.39], [6.53, 3.14, 39.1], [5.4, 1.13, 35.96], [6.53, 3.14, 34.66], [6.55, 3.17, 31.85], [5.39, 1.11, 30.63], [5.39, 5.14, 52.98], [6.52, 7.15, 51.69], [6.53, 7.15, 48.9], [5.4, 5.15, 47.61], [6.53, 7.15, 44.47], [5.39, 5.15, 43.18], [5.39, 5.14, 40.39], [6.53, 7.15, 39.1], [5.4, 5.14, 35.96], [6.53, 7.15, 34.7], [6.49, 7.1, 31.92], [5.37, 5.15, 30.53], [1.95, 3.13, 52.98], [3.09, 5.14, 51.69], [3.1, 5.15, 48.9], [1.96, 3.14, 47.61], [3.09, 5.15, 44.47], [1.96, 3.14, 43.18], [1.96, 3.14, 40.39], [3.09, 5.14, 39.1], [1.96, 3.13, 35.96], [3.1, 5.14, 34.67], [3.09, 5.1, 31.86], [1.97, 3.1, 30.55], [1.95, 7.15, 52.98], [3.09, 1.13, 51.69], [3.1, 1.13, 48.9], [1.96, 7.15, 47.61], [3.09, 1.13, 44.47], [1.96, 7.15, 43.18], [1.96, 7.15, 40.39], [3.09, 1.13, 39.1], [1.96, 7.15, 35.96], [3.1, 1.13, 34.7], [3.06, 1.15, 31.93], [1.94, 7.17, 30.64]], "relaxed_positions_A": [[4.63, 2.55, 7.5], [3.44, 7.82, 8.33], [2.29, 4.75, 8.77], [0.06, 7.42, 8.8], [3.5, 3.09, 9.15], [5.66, 5.82, 9.08], [6.81, 2.9, 9.83], [1.19, 7.95, 10.46], [4.67, 0.55, 11.15], [3.42, 5.65, 11.68], [2.19, 2.69, 12.39], [6.86, 5.26, 12.41], [3.41, 1.05, 12.73], [5.64, 3.61, 12.74], [0.0, 0.6, 13.46], [1.23, 5.72, 14.01], [4.67, 6.45, 14.68], [3.43, 3.54, 15.24], [2.2, 0.53, 15.96], [0.0, 3.09, 15.98], [3.43, 6.92, 16.28], [5.64, 1.46, 16.3], [0.0, 6.48, 17.02], [1.23, 3.56, 17.57], [4.67, 4.29, 18.24], [3.43, 1.38, 18.8], [2.2, 6.4, 19.52], [0.0, 0.93, 19.54], [3.43, 4.76, 19.84], [5.64, 7.33, 19.86], [0.0, 4.32, 20.58], [1.23, 1.4, 21.14], [4.67, 2.14, 21.8], [3.43, 7.25, 22.36], [2.2, 4.24, 23.09], [6.85, 6.81, 23.08], [3.42, 2.59, 23.4], [5.62, 5.16, 23.39], [6.86, 2.18, 24.16], [1.22, 7.28, 24.68], [4.63, 7.95, 25.36], [3.41, 4.98, 25.95], [2.21, 2.05, 26.73], [6.87, 4.71, 26.54], [3.47, 0.44, 27.02], [5.66, 3.09, 27.04], [-0.01, 0.07, 27.55], [1.16, 5.31, 28.14], [5.4, 1.13, 52.97], [6.53, 3.14, 51.68], [6.54, 3.15, 48.89], [5.41, 1.14, 47.61], [6.54, 3.15, 44.46], [5.4, 1.14, 43.17], [5.4, 1.14, 40.38], [6.53, 3.15, 39.1], [5.41, 1.14, 35.95], [6.54, 3.15, 34.65], [6.57, 3.18, 31.84], [5.41, 1.13, 30.63], [5.4, 5.15, 52.97], [6.53, 7.16, 51.68], [6.54, 7.16, 48.89], [5.41, 5.16, 47.61], [6.54, 7.16, 44.46], [5.4, 5.16, 43.17], [5.4, 5.15, 40.38], [6.53, 7.16, 39.1], [5.41, 5.15, 35.95], [6.53, 7.16, 34.68], [6.52, 7.14, 31.91], [5.39, 5.17, 30.55], [1.96, 3.14, 52.97], [3.1, 5.15, 51.68], [3.11, 5.16, 48.89], [1.97, 3.15, 47.61], [3.1, 5.16, 44.46], [1.97, 3.15, 43.17], [1.97, 3.15, 40.38], [3.1, 5.15, 39.1], [1.97, 3.15, 35.95], [3.1, 5.15, 34.66], [3.12, 5.13, 31.87], [2.0, 3.13, 30.56], [1.96, 7.16, 52.97], [3.1, 1.14, 51.68], [3.11, 1.14, 48.89], [1.97, 7.16, 47.61], [3.1, 1.14, 44.46], [1.97, 7.16, 43.17], [1.97, 7.16, 40.38], [3.1, 1.14, 39.1], [1.97, 7.16, 35.95], [3.11, 1.14, 34.69], [3.09, 1.18, 31.93], [1.98, 7.2, 30.65]], "largest_force_eV_per_A": 0.029}, "run_times": ["structure search with the learned potential PET-MAD and D3 (96 atoms): 100 s on 16 vCPUs (AMD EPYC).", "r²SCAN+rVV10 potentials and edges of a bulk crystal in our DFT code, 2 runs (8 atoms): 8 to 10 s each on 16 vCPUs (Intel Xeon).", "HSE06 band edges of a bulk crystal in our DFT code, 2 runs (8 atoms): 14 to 15 s each on 16 vCPUs (Intel Xeon).", "r²SCAN+rVV10 relaxation of a slab in our DFT code, 3 runs (48 to 96 atoms): 34 to 224 s each on 16 vCPUs (Intel Xeon).", "r²SCAN+rVV10 single point of a slab in our DFT code, 3 runs (48 to 96 atoms): 47 to 188 s each on 16 vCPUs (Intel Xeon)."]}